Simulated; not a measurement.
{"property": "local vibrational modes of a defect", "host": "4H-SiC", "formula": "SiC", "defect": "an interstitial C paired with an interstitial N", "symbol": "C_i–N_i", "charge": "-1", "space_group_of_the_host": "P6_3mc", "series": ["Local modes of an interstitial N paired with another defect, in 4H-SiC", "Local modes of C_i–N_i in 4H-SiC, by charge", "Local modes of C_i–N_i(-1) across hosts"], "method": "Every value is calculated by DFT, and not measured, in the plane-wave PAW program VASP 6.6.1, and is in the meta-GGA r²SCAN unless it's under another method's name. The cell has 96 sites, on the lattice of r²SCAN in our DFT code, with one mean-value k-point, a cutoff of 500 eV and the PAW files C_GW_new, N_GW_new and Si. Its charge has a uniform background, and its forces no correction for that. Each run began with a rough one in PBEsol, from neutral atoms, whose mismatch in charge can set off a BRMIX warning there. The form and spin that it starts from were the lowest at this charge in HSE06, in a search of many sites, shapes and spins in our DFT code, on an earlier build, in which this charge is stable for some Fermi levels. That leaves out states whose carrier spreads into the host's bands. Such a search misses a lower form in about 4% of cases. r²SCAN relaxed that start, and moved each light atom (N#1 and C#2) by ±0.02 Å along three axes. The other force constants began as the perfect supercell's in r²SCAN, with guessed springs for new bonds. Those that a local mode needs were then calculated, by further moves along it, until at least 95% of it lay along calculated moves. That analysis is by our own code. To compare methods, the screened hybrid HSE06 and the GGAs PBEsol and RPBE were each set to relax the defect in that cell, and to move it there along the highest of those modes, up to three (only the highest of a degenerate set), allowing for a small change in their shape. All keep that one lattice. Each method's own would change its values. There is no dispersion term, spin–orbit coupling, temperature or zero-point expansion of the lattice.", "lab_check": "For modes of heavier atoms, r²SCAN passed a check against 45 measured lines in semiconductors, with none in an oxide. It found no mode for one. Its harmonic values of the rest were 2.0% off on average and 9% at worst, and its changes between defects in one host were 8% off, with the right sign in 269 of the 270 that were over 3%. HSE06 was about 2% off, and PBEsol and RPBE 3 to 4% too low. Over both H and heavier atoms, 45 isotope shifts were 4.6% off. Most of the measured lines were read in abstracts, reviews and tables, and no mode in a gap of the host's bands was among them.", "known_error": "In 95 defects in oxides, nitrides and other crystals with wide gaps, a cell of about twice this size changed local modes by 0.5% on average and 2.6% at most, but for one that relaxed otherwise. A 2×2×2 k-mesh changed those of about 120 defects by 0.2% on average and 3% at most. Harder PAW files at 950 eV changed 115 defects' modes by 0.5% on average and 7% at most. Moving every atom changed three defects' by at most 0.2%. A mode near a band's edge can count as local in one cell and not in another, and one can be missed if it's weakly localised, above all in a gap, or if it lies mostly on a displaced neighbour. Under 1,000 cm⁻¹ HSE06's values, which come from its forces, are now and then rough. ", "definitions": "A local mode here lies outside the perfect crystal's phonon bands (over 1% above their top, or in a gap and 2.5% clear of them), and has at least 30% of its kinetic energy on the light atoms and their neighbours. The defect's other atoms may have modes of their own, which are given apart, and only where they were calculated and lie over 2% above the bands. The point group is that of the atoms within about 3 Å of the defect, to 0.05 Å. Modes that it makes degenerate are given as one, at their mean, since the cell's shape and its k-points can split them, and can lower the point group too. Wavenumbers are harmonic unless they're called anharmonic, and are for each element's commonest isotope. Whether a mode shows in infrared absorption or Raman scattering isn't calculated. A light atom's force constants and own wavenumbers are with every other atom held, along its three principal axes, and aren't lines of a spectrum. Its quartiles are those of the wavenumbers among which its kinetic energy along that axis is shared once all atoms move. Inside the host's bands these are rough, since they rest mostly on the perfect crystal's force constants, and are no sharp lines. A small v is a vacancy.", "structure_in_r²SCAN": {"shape": "One N lies 0.83 Å from a 4-fold site of C, with 1 C at 1.45 Å and 2 Si at 1.65 to 1.71 Å. One C lies between the sites, with 2 C at 1.51 to 1.56 Å and 2 Si at 1.72 to 1.93 Å. Those two atoms are 2.26 Å apart. Of the host's other atoms, these have drawn apart: Si–C from 1.89 to 2.73 Å and Si–C from 1.89 to 2.86 Å.", "point_group": "C1", "atoms_Å": {"N#1": "0.000 0.000 0.000", "C#2": "1.699 -1.453 -0.332", "C#3": "1.105 -0.144 -0.927", "C#4": "2.324 -2.722 -0.870", "Si#5": "-1.254 1.064 0.138", "Si#6": "0.151 -1.657 0.386", "Si#7": "3.590 -1.661 -0.015", "C#8": "-0.997 2.735 -0.618", "C#9": "5.192 -2.572 -0.620", "C#10": "3.809 0.106 -0.680"}, "largest_force_left_eV/Å": 0.009}, "electrons_in_r²SCAN": {"net_spin_μB": 0, "least_gap_within_one_spin_at_the_k_point_eV": 1.44, "energies_of_other_net_spins_above_it_unrelaxed_eV": {"2 μB": 1.56}}, "top_of_the_host's_phonon_bands_in_r²SCAN": "956 cm⁻¹, from the force constants of a perfect cell of 160 sites. Those lack the long-range field of the longest longitudinal optical waves, which may lie higher, or in a gap. Without that field a gap among the optical bands can also close, and a mode in it then isn't listed.", "local_modes": [{"r²SCAN_wavenumber_cm⁻¹": 1316, "degeneracy": 1, "lies": "38% above the host's phonon bands", "motion": "It's shared by N#1 and C#2.", "shares_of_its_kinetic_energy": {"N#1": 0.47, "C#2": 0.3, "C#3": 0.07, "C#4": 0.07, "Si#5": 0.04, "Si#6": 0.04}, "moves_for_a_longest_of_1": {"N#1": "-0.76 0.59 0.26", "C#2": "0.71 -0.40 -0.30", "C#3": "0.25 0.06 -0.34", "C#4": "-0.10 0.33 0.23", "Si#5": "0.16 -0.14 -0.01", "Si#6": "-0.12 -0.12 0.09", "Si#7": "-0.05 -0.01 -0.02"}, "changes_of_bonds_with_those_moves": {"N#1–C#3": 1.2, "N#1–Si#5": -1.19, "N#1–Si#6": 0.71, "C#2–C#4": -1.13, "C#2–C#3": 0.58, "C#2–Si#6": 0.88, "C#2–Si#7": -0.74}, "direction_of_N#1's_move": "75° from the c axis", "isotopes_in_r²SCAN": [{"change": "¹⁵N in place of ¹⁴N at N#1", "wavenumber_cm⁻¹": 1299, "shift_cm⁻¹": -16.8}, {"change": "¹³C in place of ¹²C at C#2", "wavenumber_cm⁻¹": 1305, "shift_cm⁻¹": -11.3}], "by_method_cm⁻¹": {"r²SCAN": 1316, "HSE06": 1334, "PBEsol": 1298, "RPBE": 1293}, "methods'_range_as_%_of_their_mean": 3.1}, {"r²SCAN_wavenumber_cm⁻¹": 1253, "degeneracy": 1, "lies": "31% above the host's phonon bands", "motion": "It's shared by N#1 and C#2.", "shares_of_its_kinetic_energy": {"C#2": 0.4, "N#1": 0.25, "C#3": 0.15, "C#4": 0.13, "Si#6": 0.03, "Si#5": 0.02}, "moves_for_a_longest_of_1": {"N#1": "-0.61 0.30 0.30", "C#2": "-0.83 0.37 0.42", "C#3": "0.41 -0.11 -0.44", "C#4": "0.14 -0.44 -0.35", "Si#5": "0.12 -0.10 -0.01", "Si#6": "0.18 -0.02 -0.06", "Si#7": "0.06 0.02 0.03", "C#10": "0.03 0.03 -0.01"}, "changes_of_bonds_with_those_moves": {"N#1–C#3": 1.29, "N#1–Si#5": -0.84, "N#1–Si#6": 0.3, "C#2–C#4": 1.36, "C#2–C#3": -0.55, "C#2–Si#6": -1.06, "C#2–Si#7": 0.85}, "direction_of_C#2's_move": "65° from the c axis", "isotopes_in_r²SCAN": [{"change": "¹⁵N in place of ¹⁴N at N#1", "wavenumber_cm⁻¹": 1239, "shift_cm⁻¹": -14.1}, {"change": "¹³C in place of ¹²C at C#2", "wavenumber_cm⁻¹": 1230, "shift_cm⁻¹": -23.2}], "by_method_cm⁻¹": {"r²SCAN": 1253, "HSE06": 1278, "PBEsol": 1239, "RPBE": 1232}, "methods'_range_as_%_of_their_mean": 3.6}, {"r²SCAN_wavenumber_cm⁻¹": 1085, "degeneracy": 1, "lies": "13% above the host's phonon bands", "shares_of_its_kinetic_energy": {"C#3": 0.56, "N#1": 0.23, "C#2": 0.07, "Si#5": 0.03, "C#4": 0.03}, "moves_for_a_longest_of_1": {"N#1": "0.12 -0.54 0.22", "C#2": "0.04 -0.30 0.21", "C#3": "-0.01 0.26 -0.96", "C#4": "-0.09 0.19 0.00", "Si#5": "-0.10 0.10 0.00", "Si#6": "0.00 0.08 0.00"}, "changes_of_bonds_with_those_moves": {"N#1–C#3": 0.58, "N#1–Si#5": 0.56, "N#1–Si#6": -0.67, "C#2–C#4": -0.39, "C#2–C#3": 0.94, "C#2–Si#7": -0.11}, "direction_of_N#1's_move": "68° from the c axis", "isotopes_in_r²SCAN": [{"change": "¹⁵N in place of ¹⁴N at N#1", "wavenumber_cm⁻¹": 1077, "shift_cm⁻¹": -8.3}, {"change": "¹³C in place of ¹²C at C#2", "wavenumber_cm⁻¹": 1082, "shift_cm⁻¹": -2.9}, {"change": "¹³C in place of ¹²C at C#3", "wavenumber_cm⁻¹": 1062, "shift_cm⁻¹": -23.6}], "by_method_cm⁻¹": {"r²SCAN": 1085, "HSE06": 1104, "PBEsol": 1068, "RPBE": 1069}, "methods'_range_as_%_of_their_mean": 3.3}, {"r²SCAN_wavenumber_cm⁻¹": 998, "degeneracy": 1, "lies": "4% above the host's phonon bands, but so near them that the longest longitudinal optical waves, which the cell lacks, may reach it", "shares_of_its_kinetic_energy": {"C#10": 0.4, "C#2": 0.16, "C#4": 0.09, "Si#6": 0.08, "C#3": 0.02}, "moves_for_a_longest_of_1": {"N#1": "0.05 -0.09 0.05", "C#2": "0.36 0.49 -0.19", "C#3": "0.18 -0.12 -0.10", "C#4": "0.07 -0.29 -0.37", "Si#5": "-0.06 0.04 0.01", "Si#6": "-0.21 -0.05 0.19", "Si#7": "0.07 0.05 0.04", "C#9": "-0.07 -0.08 -0.05", "C#10": "-0.88 -0.39 -0.25"}, "changes_of_bonds_with_those_moves": {"N#1–C#3": 0.2, "N#1–Si#5": 0.16, "C#2–C#4": 0.59, "C#2–C#3": -0.48, "C#2–Si#6": 0.74, "C#2–Si#7": -0.2}, "isotopes_in_r²SCAN": [{"change": "¹³C in place of ¹²C at C#2", "wavenumber_cm⁻¹": 993, "shift_cm⁻¹": -5.0}, {"change": "¹³C in place of ¹²C at C#10", "wavenumber_cm⁻¹": 986, "shift_cm⁻¹": -11.8}]}, {"r²SCAN_wavenumber_cm⁻¹": 978, "degeneracy": 1, "lies": "2% above the host's phonon bands, but so near them that the longest longitudinal optical waves, which the cell lacks, may reach it", "shares_of_its_kinetic_energy": {"C#4": 0.26, "C#3": 0.23, "N#1": 0.14, "C#2": 0.04}, "moves_for_a_longest_of_1": {"N#1": "-0.12 -0.55 0.38", "C#2": "-0.08 0.30 -0.27", "C#3": "0.92 0.05 0.23", "C#4": "0.11 -0.17 0.98", "Si#5": "-0.08 0.10 0.00", "Si#6": "-0.07 0.12 -0.08", "Si#7": "-0.04 0.01 -0.09", "C#8": "-0.06 0.00 0.05", "C#9": "-0.06 -0.11 0.13", "C#10": "-0.15 0.00 0.12"}, "changes_of_bonds_with_those_moves": {"N#1–C#3": 0.83, "N#1–Si#5": 0.36, "N#1–Si#6": -0.75, "C#2–C#3": -0.77}, "isotopes_in_r²SCAN": [{"change": "¹⁵N in place of ¹⁴N at N#1", "wavenumber_cm⁻¹": 973, "shift_cm⁻¹": -4.4}, {"change": "¹³C in place of ¹²C at C#2", "wavenumber_cm⁻¹": 976, "shift_cm⁻¹": -1.5}]}, {"r²SCAN_wavenumber_cm⁻¹": 699, "degeneracy": 1, "lies": "in the gap between the host's phonon bands, from 627 to 740 cm⁻¹", "shares_of_its_kinetic_energy": {"Si#6": 0.18, "C#8": 0.14, "N#1": 0.12, "C#3": 0.11, "Si#5": 0.07, "C#4": 0.05, "C#9": 0.03}, "moves_for_a_longest_of_1": {"N#1": "0.56 0.51 -0.43", "C#2": "-0.21 0.26 -0.14", "C#3": "0.73 -0.22 -0.44", "C#4": "-0.53 0.26 0.14", "Si#5": "-0.40 0.20 0.13", "Si#6": "0.08 -0.72 0.20", "Si#7": "0.02 0.17 0.06", "C#8": "-0.57 0.80 0.17", "C#9": "0.31 -0.35 -0.16", "C#10": "0.16 -0.23 0.09"}, "changes_of_bonds_with_those_moves": {"N#1–C#3": 0.21, "N#1–Si#5": 0.58, "N#1–Si#6": 1.3, "C#2–C#4": -0.23, "C#2–C#3": -0.64, "C#2–Si#7": 0.26}, "isotopes_in_r²SCAN": [{"change": "¹⁵N in place of ¹⁴N at N#1", "wavenumber_cm⁻¹": 696, "shift_cm⁻¹": -3.0}]}, {"r²SCAN_wavenumber_cm⁻¹": 695, "degeneracy": 1, "lies": "in the gap between the host's phonon bands, from 627 to 740 cm⁻¹", "motion": "It's mostly a motion of other atoms, with under a tenth of its kinetic energy on N#1 and C#2.", "shares_of_its_kinetic_energy": {"C#9": 0.36, "C#4": 0.17, "Si#7": 0.15, "C#2": 0.05, "C#3": 0.02}, "moves_for_a_longest_of_1": {"N#1": "-0.05 -0.02 0.01", "C#2": "-0.13 -0.18 -0.30", "C#3": "0.02 -0.23 -0.01", "C#4": "-0.66 -0.21 0.03", "Si#5": "-0.08 0.05 0.02", "Si#7": "0.41 0.02 0.06", "C#8": "-0.18 -0.07 -0.08", "C#9": "-0.80 0.51 0.30", "C#10": "-0.05 0.16 -0.02"}, "changes_of_bonds_with_those_moves": {"C#2–C#4": -0.31, "C#2–C#3": -0.21, "C#2–Si#7": 0.57}, "isotopes_in_r²SCAN": [{"change": "¹³C in place of ¹²C at C#2", "wavenumber_cm⁻¹": 694, "shift_cm⁻¹": -1.3}, {"change": "¹³C in place of ¹²C at C#9", "wavenumber_cm⁻¹": 682, "shift_cm⁻¹": -13.0}]}], "light_atoms_in_r²SCAN": [{"atom": "N#1", "neighbours_Å": {"C#3": 1.449, "Si#5": 1.65, "Si#6": 1.708}, "principal_axes": [{"axis": "-0.74 0.64 0.21", "force_constant_eV/Å²": 68.9, "own_wavenumber_cm⁻¹": 1157, "quartiles_cm⁻¹": [1090, 1250, 1320]}, {"axis": "-0.40 -0.67 0.63", "force_constant_eV/Å²": 30.8, "own_wavenumber_cm⁻¹": 774, "quartiles_cm⁻¹": [410, 750, 980]}, {"axis": "0.54 0.38 0.75", "force_constant_eV/Å²": 6.46, "own_wavenumber_cm⁻¹": 354, "quartiles_cm⁻¹": [240, 290, 390]}]}, {"atom": "C#2", "neighbours_Å": {"C#4": 1.513, "C#3": 1.556, "Si#6": 1.718, "Si#7": 1.929}, "principal_axes": [{"axis": "-0.85 0.35 0.39", "force_constant_eV/Å²": 55.9, "own_wavenumber_cm⁻¹": 1125, "quartiles_cm⁻¹": [920, 1250, 1320]}, {"axis": "-0.17 -0.89 0.43", "force_constant_eV/Å²": 28.2, "own_wavenumber_cm⁻¹": 800, "quartiles_cm⁻¹": [510, 890, 950]}, {"axis": "0.49 0.30 0.82", "force_constant_eV/Å²": 14.0, "own_wavenumber_cm⁻¹": 563, "quartiles_cm⁻¹": [430, 520, 610]}]}], "bonds_by_method_Å": {"N#1–C#3": {"r²SCAN": 1.449, "HSE06": 1.443, "PBEsol": 1.446, "RPBE": 1.454}, "mean from C#2 to C#4 and C#3": {"r²SCAN": 1.534, "HSE06": 1.53, "PBEsol": 1.519, "RPBE": 1.53}}, "host_crystal": {"primitive_cell_Å": ["3.0779 0.0000 0.0000", "-1.5390 2.6655 0.0000", "0.0000 0.0000 10.0772"], "supercell_matrices": {"96 sites": [[4, 2, 0], [-2, 2, 0], [1, 2, 1]]}}, "run_times": ["r²SCAN relaxation, force constants and local modes, in VASP, in the small cell (98 atoms): 8,543 s on 16 vCPUs (AMD EPYC).", "HSE06 relaxation and displacements, in VASP, in the small cell (98 atoms): 1,256 s on 32 vCPUs (AMD EPYC).", "PBEsol relaxation and displacements, in VASP, in the small cell (98 atoms): 343 s on 16 vCPUs (Intel Xeon).", "RPBE relaxation and displacements, in VASP, in the small cell (98 atoms): 301 s on 16 vCPUs (AMD EPYC).", "r²SCAN single point at another spin, in VASP, in the small cell (98 atoms): 171 s on 16 vCPUs (AMD EPYC)."]}